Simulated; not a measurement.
{"material": "Fm-3m Rb₂O(110) on Ia-3 Mg₃P₂(110)", "family": "junctions of semiconductors and insulators", "design": {"substrate": "Mg3P2", "film": "Rb2O", "fit": 1}, "method": "One abrupt interface between two stoichiometric slabs in vacuum, at 0 K, with the film strained to the substrate. Indices are on the axes of each space group's standard setting. Each crystal was relaxed beforehand in r²SCAN+rVV10 in VASP. The learned potential PET-MAD ranked its faces and endings, and with D3 chose the arrangement, and but for magnetic metals and some other magnets set the film's thinning and inner displacements and each slab's far face, which DFT holds as they are. r²SCAN+rVV10 in our DFT code (PAW, 480 eV, dipole correction) relaxed up to 6 Å on each side of the interface, and the same atoms of each slab alone, for up to three pairs of endings. The values are those of the pair with the highest work of separation less the cost of its two cuts, which is the potential's less what the bare slabs gain in DFT. Band edges are those of the unstrained bulk crystals in HSE06, plus any spin–orbit shift from r²SCAN in VASP, lined up by the atoms' potentials in each slab's middle, and followed to the interface along any field there.", "check_against_measurements": {"summary": "The valence offsets were compared with published measurements on 103 pairs, whatever face was measured, and the conduction offsets on 40, many of them derived from measured gaps. They were 0.91 and 0.93 eV off (root mean square). Half of the valence offsets were within 0.38 eV, but 19 missed by over 1 eV, and the worst by 3.9 eV. Sorted afterwards, those with a face that is said to be made neutral by a partly filled plane, or with a warning of a field, did no better than predicting no change, and those with a gap of over 6 eV were about 1.2 eV off. The work and the dipole are unchecked. About a fifth of the library was added after this comparison: most of its magnets, ordered alloys and semimetals, every crystal of over 24 atoms, and those with Pr, Nd or a noble gas.", "properties": {"valence offset": {"bar": "missed, with a mean error in a change of 0.92 eV, against a bar of 0.35 and 1.76 for predicting no change", "least_change_taken_as_resolved": "0.95 eV"}, "conduction offset": {"bar": "missed, with a mean error in a change of 0.70 eV, against a bar of 0.35 and 1.42 for predicting no change", "least_change_taken_as_resolved": "0.95 eV"}}}, "known_limit": "Our DFT code often warns that a k-mesh, which is shifted off Γ, lacks the crystal's symmetry. For 107 bulk crystals with that warning, the HSE06 gaps were within 0.1 eV of VASP's. Its effect on the slabs is untested.", "warnings": ["Only those faces of Mg₃P₂ that have small cells were tried, so it may have one of lower energy.", "Nothing tests how far the two crystals would react in time, or whether this interface could be grown. Other faces, endings or oxygen contents can give very different values."], "caution": "Some of these results are doubtful; see the notes after them.", "substrate": {"formula": "Mg3P2", "space_group": "Ia-3", "lattice_lengths_A": [11.969, 11.969, 11.969], "face": "(110)", "cells_in_the_ending": 1, "outer_planes_before_relaxing": "Mg₄P₃, Mg₂P at 0.4 Å, Mg₃P₃ at 2.2 Å, Mg₃P at 2.5 Å", "on_the_relaxed_bare_face": "each element's outermost atom lies at a depth of 0.0 Å for P and 0.3 Å for Mg", "hse06_gap_eV": 2.23, "r2scan_rvv10_gap_without_spin_orbit_coupling_eV": 1.91, "spin_orbit_coupling_included": false, "bare_ionisation_energy_eV": 5.54, "bare_electron_affinity_eV": 3.31}, "film": {"formula": "Rb2O", "space_group": "Fm-3m", "lattice_lengths_A": [6.706, 6.706, 6.706], "face": "(110)", "cells_in_the_ending": 1, "outer_planes_before_relaxing": "Rb₂O, Rb₂O at 2.4 Å", "on_the_relaxed_bare_face": "each element's outermost atom lies at a depth of 0.0 Å for Rb and 0.3 Å for O", "note": "The lattice lengths are the unstrained crystal's, and the bare levels the strained film's.", "hse06_gap_eV": 2.75, "r2scan_rvv10_gap_without_spin_orbit_coupling_eV": 1.77, "spin_orbit_coupling_included": true, "bare_ionisation_energy_eV": 3.17, "bare_electron_affinity_eV": 0.42}, "fit": "6 cells of Rb₂O(110) on 2 of Mg₃P₂(110), with [1-1-1] along [001], in 202.6 Å² and 344 atoms; the film is strained by +3.0% and +3.0% in the plane and −2.7% along its normal", "values": {"valence_offset_eV": -0.29, "conduction_offset_eV": 0.22, "work_of_separation_J_per_m2": 1.29, "shortest_distance_across_A": 1.86, "interface_dipole_eV": -2.66, "alignment": "straddling (type I), with the lower conduction edge in Mg₃P₂ and the higher valence edge in Mg₃P₂"}, "standard_errors": {"work_of_separation_J_per_m2": 0.08, "valence_offset_eV": 0.06, "conduction_offset_eV": 0.06, "interface_dipole_eV": 0.11}, "definitions": {"valence_offset_eV": "The film's valence edge less the substrate's.", "conduction_offset_eV": "The film's conduction edge less the substrate's.", "work_of_separation_J_per_m2": "The energy to part the interface into two relaxed slabs, with the film still strained.", "shortest_distance_across_A": "The shortest distance between an atom of the substrate and one of the film.", "interface_dipole_eV": "How far joining raises the film's levels against the substrate's, from where a common vacuum level puts them.", "standard_errors": "Rough allowances for tied endings, a field in a slab, charge in r²SCAN's bands or a semimetal's gap on the k-mesh. They aren't statistical, and leave out the method's own error."}, "search": ["the learned potential PET-MAD, with D3's dispersion, relaxed 32 placings of 2 pairs of endings, and has a work of separation of 1.21 J/m² for this one", "Mg₃P₂ ends, before relaxing and in one cell of its face, in Mg₄P₃, Mg₂P at 0.4 Å, Mg₃P₃ at 2.2 Å, Mg₃P at 2.5 Å", "Rb₂O ends, before relaxing and in one cell of its face, in Rb₂O, Rb₂O at 2.4 Å"], "other_endings": ["in the same DFT with Mg₃P₂ ending in Mg₃P₃, Mg₃P at 0.5 Å, Mg₄P₃ at 2.3 Å, Mg₂P at 2.5 Å, which ranks 0.16 J/m² behind: valence offset −0.16 eV, conduction offset +0.35 eV, dipole −2.44 eV and work of separation 1.13 J/m², with a bare ionisation energy of 5.44 eV for Mg₃P₂ and O–Mg nearest across (its joined cell's furthest atom, of Rb, moved 2.46 Å; less sure, for a rearranged joined cell and the start of a reaction or of mixing)", "another pair of endings ties with the first, in this ranking or in the potential's alone, so its values could have come first"], "bonding": "shortest distance across 1.86 Å (O–Mg, the film's atom first); contacts within 1.17 times their covalent radii and 0.7 Å of both atoms' shortest: O–Mg 3.5 per nm² at 1.86–1.95 Å, Rb–P 8.9 per nm² at 3.19–3.73 Å, Rb–Mg 4.4 per nm² at 3.55–3.93 Å", "structure": {"cell_A": [[6.91, 9.772, 0.0], [-13.82, 9.772, 0.0], [0.0, 0.0, 51.84]], "symbols": "Mg Mg P Mg P P Mg P Mg Mg P Mg Mg Mg P P Mg Mg Mg P Mg Mg P Mg P P Mg P Mg Mg P Mg Mg Mg P P Mg Mg Mg P Mg Mg P Mg P P Mg P Mg Mg P Mg Mg Mg P P Mg Mg Mg P Mg Mg P Mg P P Mg P Mg Mg P Mg Mg Mg P P Mg Mg Mg P Mg Mg P Mg P P Mg P Mg Mg P Mg Mg Mg P P Mg Mg Mg P Mg Mg P Mg P P Mg P Mg Mg P Mg Mg Mg P P Mg Mg Mg P Mg Mg P Mg P P Mg P Mg Mg P Mg Mg Mg P P Mg Mg Mg P Mg Mg P Mg P P Mg P Mg Mg P Mg Mg Mg P P Mg Mg Mg P Mg Mg P Mg P P Mg P Mg Mg P Mg Mg Mg P P Mg Mg Mg P Mg Mg P Mg P P Mg P Mg Mg P Mg Mg Mg P P Mg Mg Mg P Rb Rb O Rb Rb O Rb Rb O Rb Rb O Rb Rb O Rb Rb O Rb Rb O Rb Rb O Rb Rb O Rb Rb O Rb Rb O Rb Rb O Rb Rb O Rb Rb O Rb Rb O Rb Rb O Rb Rb O Rb Rb O Rb Rb O Rb Rb O Rb Rb O Rb Rb O Rb Rb O Rb Rb O Rb Rb O Rb Rb O Rb Rb O Rb Rb O Rb Rb O Rb Rb O Rb Rb O Rb Rb O Rb Rb O Rb Rb O Rb Rb O Rb Rb O Rb Rb O Rb Rb O Rb Rb O Rb Rb O Rb Rb O Rb Rb O Rb Rb O Rb Rb O Rb Rb O Rb Rb O Rb Rb O Rb Rb O", "substrate_atoms": 200, "positions_from_the_learned_potential_A": [[0.94, 4.81, 6.94], [-9.51, 12.31, 6.93], [-8.83, 9.98, 6.79], [-6.39, 16.46, 7.2], [-12.03, 12.25, 7.01], [5.17, 7.39, 6.94], [2.83, 7.98, 7.23], [-1.51, 4.7, 7.17], [-4.1, 12.11, 7.47], [-11.17, 9.88, 7.52], [1.91, 6.11, 8.84], [5.89, 8.78, 8.91], [-7.91, 10.78, 8.97], [-9.27, 15.76, 8.94], [-8.76, 13.29, 9.15], [-1.92, 8.3, 9.07], [-6.26, 13.55, 9.21], [2.45, 3.57, 9.28], [-0.6, 6.09, 9.25], [-5.35, 11.12, 9.34], [-0.84, 9.65, 10.97], [2.42, 7.32, 11.02], [5.01, 7.45, 11.05], [-0.61, 2.58, 11.21], [-1.72, 4.9, 11.25], [-8.64, 9.78, 11.25], [-6.33, 16.98, 11.3], [-11.93, 12.11, 11.42], [-9.31, 12.25, 11.45], [-6.08, 9.87, 11.51], [-1.56, 8.44, 13.15], [-6.3, 13.45, 13.21], [-9.31, 16.06, 13.21], [-0.61, 6.0, 13.27], [1.89, 6.34, 13.35], [-5.02, 11.22, 13.35], [2.4, 3.87, 13.43], [0.97, 8.79, 13.49], [-12.85, 10.76, 13.49], [-8.8, 13.55, 13.55], [4.42, 9.77, 15.19], [-2.63, 7.52, 15.24], [-5.35, 14.77, 15.27], [-9.54, 11.93, 15.41], [-8.64, 17.1, 15.46], [-12.09, 12.22, 15.46], [-0.83, 2.73, 15.52], [1.89, 9.66, 15.66], [2.63, 7.14, 15.69], [-7.88, 14.66, 15.74], [-5.02, 10.88, 17.38], [2.49, 3.9, 17.44], [-0.97, 5.87, 17.44], [-12.76, 10.79, 17.5], [-1.89, 8.32, 17.58], [-8.8, 13.21, 17.58], [0.61, 8.66, 17.66], [5.85, 8.37, 17.72], [-7.52, 10.98, 17.72], [1.56, 6.22, 17.78], [-7.74, 14.56, 19.42], [-4.51, 12.18, 19.48], [1.56, 2.56, 19.5], [2.85, 7.46, 19.64], [-8.64, 9.77, 19.7], [-1.73, 4.89, 19.7], [-9.76, 12.09, 19.75], [-8.47, 16.99, 19.9], [-2.4, 7.36, 19.92], [0.83, 4.98, 19.97], [-8.46, 13.33, 21.61], [0.61, 8.55, 21.63], [1.04, 1.47, 21.74], [-7.52, 10.86, 21.7], [-5.03, 11.25, 21.87], [1.88, 6.31, 21.83], [5.87, 8.83, 21.79], [-5.91, 13.69, 21.96], [-9.42, 15.66, 21.89], [-1.88, 8.66, 21.98], [1.05, 4.86, 23.75], [-9.61, 12.36, 23.6], [-8.86, 9.79, 23.69], [-6.11, 16.85, 23.83], [1.72, 2.44, 24.06], [5.16, 7.43, 23.83], [2.62, 7.64, 23.98], [-1.5, 4.87, 24.35], [-4.21, 11.93, 24.24], [-11.39, 9.77, 24.2], [2.07, 6.06, 26.01], [6.08, 8.99, 25.6], [-7.4, 10.9, 25.24], [-9.32, 15.42, 25.37], [-8.68, 13.11, 25.86], [-1.85, 8.54, 26.05], [-6.27, 13.49, 25.8], [-11.26, 13.18, 26.35], [-0.29, 6.73, 25.63], [-5.31, 11.17, 26.46], [-2.51, 14.58, 6.94], [0.85, 12.31, 6.93], [1.54, 9.98, 6.79], [-2.94, 6.69, 7.2], [-1.67, 12.25, 7.01], [-5.2, 7.39, 6.94], [-7.54, 7.98, 7.23], [-4.97, 14.47, 7.17], [-0.65, 2.34, 7.47], [-0.81, 9.88, 7.52], [-8.46, 6.11, 8.84], [-4.47, 8.78, 8.91], [2.46, 10.78, 8.97], [-5.82, 5.99, 8.94], [1.61, 13.29, 9.15], [-5.38, 18.07, 9.07], [-2.81, 3.78, 9.21], [-1.0, 13.34, 9.28], [-4.05, 15.86, 9.25], [5.01, 11.12, 9.34], [-11.2, 9.65, 10.97], [-7.94, 7.32, 11.02], [-5.36, 7.45, 11.05], [-4.06, 12.35, 11.21], [-5.18, 14.67, 11.25], [1.72, 9.78, 11.25], [-2.88, 7.2, 11.3], [-1.56, 12.11, 11.42], [1.06, 12.25, 11.45], [4.28, 9.87, 11.51], [-5.02, 18.21, 13.15], [-2.85, 3.68, 13.21], [-5.85, 6.28, 13.21], [-4.06, 15.77, 13.27], [-8.47, 6.34, 13.35], [-1.56, 1.45, 13.35], [-1.06, 13.64, 13.43], [-9.4, 8.79, 13.49], [-2.49, 10.76, 13.49], [-5.35, 3.78, 13.55], [-5.94, 9.77, 15.19], [-6.08, 17.29, 15.24], [-1.89, 5.0, 15.27], [0.83, 11.93, 15.41], [-5.18, 7.33, 15.46], [-1.73, 12.22, 15.46], [-4.28, 12.5, 15.52], [-8.47, 9.66, 15.66], [-7.74, 7.14, 15.69], [-4.42, 4.89, 15.74], [-1.56, 1.11, 17.38], [-0.97, 13.68, 17.44], [-4.42, 15.64, 17.44], [-2.4, 10.79, 17.5], [-5.35, 18.09, 17.58], [1.56, 13.21, 17.58], [-9.76, 8.66, 17.66], [-4.51, 8.37, 17.72], [2.85, 10.98, 17.72], [-1.89, 16.0, 17.78], [-4.28, 4.79, 19.42], [-1.06, 2.41, 19.48], [-1.89, 12.33, 19.5], [-7.52, 7.46, 19.64], [1.73, 9.77, 19.7], [-5.18, 14.66, 19.7], [0.6, 12.09, 19.75], [-5.02, 7.21, 19.9], [-5.85, 17.13, 19.92], [-2.63, 14.75, 19.97], [-4.98, 3.58, 21.59], [-9.78, 8.51, 21.61], [-2.39, 11.18, 21.69], [2.85, 10.92, 21.66], [-1.58, 1.53, 21.97], [-8.47, 6.3, 21.8], [-4.48, 8.79, 21.82], [-2.43, 4.02, 22.06], [-5.91, 5.91, 21.95], [-12.26, 8.71, 21.96], [-2.31, 14.55, 23.68], [0.73, 12.47, 23.59], [1.55, 9.89, 23.67], [-2.68, 7.13, 23.94], [-1.72, 12.16, 24.03], [-5.2, 7.5, 23.84], [-7.72, 7.53, 23.96], [-4.87, 14.61, 24.11], [-0.81, 2.39, 24.39], [-0.98, 9.78, 24.12], [-1.43, 15.66, 25.86], [-4.5, 8.61, 26.09], [3.13, 11.26, 24.96], [-5.67, 5.98, 25.83], [1.67, 13.22, 25.79], [-5.4, 18.12, 25.98], [-3.08, 3.52, 26.99], [-0.86, 13.16, 26.38], [-3.7, 16.47, 25.56], [5.05, 11.04, 26.47], [-4.78, 8.33, 45.05], [-3.69, 5.26, 45.05], [-1.91, 7.61, 44.68], [-1.34, 5.95, 42.62], [-2.51, 9.26, 42.62], [-3.08, 3.53, 42.81], [-4.8, 8.42, 40.32], [-3.65, 5.17, 40.32], [-1.92, 7.61, 40.32], [-1.35, 5.98, 38.01], [-2.5, 9.24, 38.01], [-3.08, 3.54, 38.01], [-4.8, 8.42, 35.71], [-3.65, 5.17, 35.71], [-1.92, 7.61, 35.71], [-1.35, 5.98, 33.4], [-2.5, 9.24, 33.4], [-3.08, 3.54, 33.4], [-4.83, 8.28, 31.08], [-3.54, 5.06, 31.24], [-1.93, 7.7, 31.18], [-2.7, 6.81, 28.6], [-2.79, 10.53, 28.47], [-2.83, 4.12, 28.73], [2.13, 3.44, 45.05], [-10.6, 10.15, 45.05], [-8.82, 12.49, 44.68], [-8.25, 10.83, 42.62], [-9.42, 14.14, 42.62], [-9.99, 8.41, 42.81], [2.11, 3.54, 40.32], [-10.56, 10.05, 40.32], [-8.83, 12.49, 40.32], [-8.26, 10.87, 38.01], [-9.41, 14.12, 38.01], [-9.99, 8.42, 38.01], [2.11, 3.54, 35.71], [-10.56, 10.05, 35.71], [-8.83, 12.49, 35.71], [-8.26, 10.87, 33.4], [-9.41, 14.12, 33.4], [-9.99, 8.42, 33.4], [2.1, 3.31, 30.98], [-10.58, 10.07, 31.3], [-8.75, 12.57, 31.16], [-9.34, 11.02, 28.46], [-9.33, 14.37, 28.91], [-10.03, 8.57, 29.32], [-0.17, 9.96, 45.05], [0.92, 6.89, 45.05], [2.69, 9.24, 44.68], [3.27, 7.58, 42.62], [2.1, 10.89, 42.62], [1.53, 5.16, 42.81], [-0.2, 10.05, 40.32], [0.95, 6.79, 40.32], [2.68, 9.24, 40.32], [3.26, 7.61, 38.01], [2.11, 10.87, 38.01], [1.53, 5.17, 38.01], [-0.2, 10.05, 35.71], [0.95, 6.79, 35.71], [2.68, 9.24, 35.71], [3.26, 7.61, 33.4], [2.11, 10.87, 33.4], [1.53, 5.17, 33.4], [-0.15, 10.02, 31.08], [0.9, 6.83, 30.97], [2.4, 9.11, 31.1], [3.59, 8.24, 28.45], [0.73, 10.41, 27.4], [-11.56, 12.74, 28.15], [-7.08, 14.84, 45.05], [-5.99, 11.78, 45.05], [-4.22, 14.12, 44.68], [-3.64, 12.46, 42.62], [-4.81, 15.77, 42.62], [-5.38, 10.04, 42.81], [-7.11, 14.94, 40.32], [-5.96, 11.68, 40.32], [-4.23, 14.12, 40.32], [-3.65, 12.49, 38.01], [-4.8, 15.75, 38.01], [-5.38, 10.05, 38.01], [-7.11, 14.94, 35.71], [-5.96, 11.68, 35.71], [-4.23, 14.12, 35.71], [-3.65, 12.49, 33.4], [-4.8, 15.75, 33.4], [-5.38, 10.05, 33.4], [-7.13, 15.05, 31.16], [-6.06, 11.9, 30.85], [-4.17, 14.04, 31.04], [-3.54, 13.97, 28.35], [-5.4, 16.91, 28.95], [-5.13, 7.2, 27.24], [-2.47, 1.81, 45.05], [5.53, 8.52, 45.05], [0.39, 1.09, 44.68], [-12.85, 9.2, 42.62], [-0.2, 2.74, 42.62], [-7.68, 16.56, 42.81], [-2.5, 1.91, 40.32], [5.56, 8.42, 40.32], [0.38, 1.09, 40.32], [-12.87, 9.24, 38.01], [-0.2, 2.72, 38.01], [-7.68, 16.57, 38.01], [-2.5, 1.91, 35.71], [5.56, 8.42, 35.71], [0.38, 1.09, 35.71], [-12.87, 9.24, 33.4], [-0.2, 2.72, 33.4], [-7.68, 16.57, 33.4], [-2.41, 1.91, 30.45], [5.48, 8.58, 31.23], [0.32, 1.15, 31.25], [-12.91, 10.43, 28.56], [-0.12, 4.12, 28.13], [-8.11, 16.71, 29.21], [-9.38, 6.7, 45.05], [-1.38, 13.41, 45.05], [-6.52, 5.98, 44.68], [-5.94, 4.32, 42.62], [-7.11, 7.63, 42.62], [-0.77, 11.67, 42.81], [-9.41, 6.79, 40.32], [-1.35, 13.31, 40.32], [-6.53, 5.98, 40.32], [-5.96, 4.35, 38.01], [-7.11, 7.61, 38.01], [-0.77, 11.68, 38.01], [-9.41, 6.79, 35.71], [-1.35, 13.31, 35.71], [-6.53, 5.98, 35.71], [-5.96, 4.35, 33.4], [-7.11, 7.61, 33.4], [-0.77, 11.68, 33.4], [-9.34, 6.81, 31.11], [-1.36, 13.36, 31.01], [-6.37, 6.0, 31.26], [-5.88, 4.85, 28.85], [-7.64, 8.06, 28.15], [-1.16, 12.53, 28.16]], "relaxed_positions_A": [[0.94, 4.81, 6.94], [-9.51, 12.31, 6.93], [-8.83, 9.98, 6.79], [-6.39, 16.46, 7.2], [-12.03, 12.25, 7.01], [5.17, 7.39, 6.94], [2.83, 7.98, 7.23], [-1.51, 4.7, 7.17], [-4.1, 12.11, 7.47], [-11.17, 9.88, 7.52], [1.91, 6.11, 8.84], [5.89, 8.78, 8.91], [-7.91, 10.78, 8.97], [-9.27, 15.76, 8.94], [-8.76, 13.29, 9.15], [-1.92, 8.3, 9.07], [-6.26, 13.55, 9.21], [2.45, 3.57, 9.28], [-0.6, 6.09, 9.25], [-5.35, 11.12, 9.34], [-0.84, 9.65, 10.97], [2.42, 7.32, 11.02], [5.01, 7.45, 11.05], [-0.61, 2.58, 11.21], [-1.72, 4.9, 11.25], [-8.64, 9.78, 11.25], [-6.33, 16.98, 11.3], [-11.93, 12.11, 11.42], [-9.31, 12.25, 11.45], [-6.08, 9.87, 11.51], [-1.56, 8.44, 13.15], [-6.3, 13.45, 13.21], [-9.31, 16.06, 13.21], [-0.61, 6.0, 13.27], [1.89, 6.34, 13.35], [-5.02, 11.22, 13.35], [2.4, 3.87, 13.43], [0.97, 8.79, 13.49], [-12.85, 10.76, 13.49], [-8.8, 13.55, 13.55], [4.42, 9.77, 15.19], [-2.63, 7.52, 15.24], [-5.35, 14.77, 15.27], [-9.54, 11.93, 15.41], [-8.64, 17.1, 15.46], [-12.09, 12.22, 15.46], [-0.83, 2.73, 15.52], [1.89, 9.66, 15.66], [2.63, 7.14, 15.69], [-7.88, 14.66, 15.74], [-5.02, 10.88, 17.38], [2.49, 3.9, 17.44], [-0.97, 5.87, 17.44], [-12.76, 10.79, 17.5], [-1.89, 8.32, 17.58], [-8.8, 13.21, 17.58], [0.61, 8.66, 17.66], [5.85, 8.37, 17.72], [-7.52, 10.98, 17.72], [1.56, 6.22, 17.78], [-7.74, 14.56, 19.42], [-4.51, 12.18, 19.48], [1.56, 2.56, 19.5], [2.85, 7.46, 19.64], [-8.64, 9.77, 19.7], [-1.73, 4.89, 19.7], [-9.76, 12.09, 19.75], [-8.47, 16.99, 19.9], [-2.4, 7.36, 19.92], [0.83, 4.98, 19.97], [-8.45, 13.32, 21.6], [0.62, 8.53, 21.65], [1.05, 1.48, 21.76], [-7.5, 10.88, 21.71], [-5.01, 11.27, 21.87], [1.91, 6.31, 21.83], [5.86, 8.81, 21.9], [-5.9, 13.71, 21.98], [-9.37, 15.66, 21.97], [-1.87, 8.66, 21.98], [1.05, 4.88, 23.75], [-9.58, 12.47, 23.66], [-8.82, 9.84, 23.7], [-6.12, 16.92, 23.9], [1.75, 2.46, 24.08], [5.18, 7.39, 23.9], [2.67, 7.6, 24.02], [-1.48, 4.85, 24.33], [-4.22, 11.94, 24.27], [-11.36, 9.81, 24.23], [2.01, 6.08, 26.02], [5.99, 8.48, 26.22], [-7.53, 10.98, 25.41], [-9.16, 15.77, 25.96], [-8.68, 13.23, 25.94], [-1.88, 8.53, 26.05], [-6.28, 13.53, 25.82], [-11.23, 13.3, 26.36], [-0.32, 6.71, 25.63], [-5.34, 11.17, 26.5], [-2.51, 14.58, 6.94], [0.85, 12.31, 6.93], [1.54, 9.98, 6.79], [-2.94, 6.69, 7.2], [-1.67, 12.25, 7.01], [-5.2, 7.39, 6.94], [-7.54, 7.98, 7.23], [-4.97, 14.47, 7.17], [-0.65, 2.34, 7.47], [-0.81, 9.88, 7.52], [-8.46, 6.11, 8.84], [-4.47, 8.78, 8.91], [2.46, 10.78, 8.97], [-5.82, 5.99, 8.94], [1.61, 13.29, 9.15], [-5.38, 18.07, 9.07], [-2.81, 3.78, 9.21], [-1.0, 13.34, 9.28], [-4.05, 15.86, 9.25], [5.01, 11.12, 9.34], [-11.2, 9.65, 10.97], [-7.94, 7.32, 11.02], [-5.36, 7.45, 11.05], [-4.06, 12.35, 11.21], [-5.18, 14.67, 11.25], [1.72, 9.78, 11.25], [-2.88, 7.2, 11.3], [-1.56, 12.11, 11.42], [1.06, 12.25, 11.45], [4.28, 9.87, 11.51], [-5.02, 18.21, 13.15], [-2.85, 3.68, 13.21], [-5.85, 6.28, 13.21], [-4.06, 15.77, 13.27], [-8.47, 6.34, 13.35], [-1.56, 1.45, 13.35], [-1.06, 13.64, 13.43], [-9.4, 8.79, 13.49], [-2.49, 10.76, 13.49], [-5.35, 3.78, 13.55], [-5.94, 9.77, 15.19], [-6.08, 17.29, 15.24], [-1.89, 5.0, 15.27], [0.83, 11.93, 15.41], [-5.18, 7.33, 15.46], [-1.73, 12.22, 15.46], [-4.28, 12.5, 15.52], [-8.47, 9.66, 15.66], [-7.74, 7.14, 15.69], [-4.42, 4.89, 15.74], [-1.56, 1.11, 17.38], [-0.97, 13.68, 17.44], [-4.42, 15.64, 17.44], [-2.4, 10.79, 17.5], [-5.35, 18.09, 17.58], [1.56, 13.21, 17.58], [-9.76, 8.66, 17.66], [-4.51, 8.37, 17.72], [2.85, 10.98, 17.72], [-1.89, 16.0, 17.78], [-4.28, 4.79, 19.42], [-1.06, 2.41, 19.48], [-1.89, 12.33, 19.5], [-7.52, 7.46, 19.64], [1.73, 9.77, 19.7], [-5.18, 14.66, 19.7], [0.6, 12.09, 19.75], [-5.02, 7.21, 19.9], [-5.85, 17.13, 19.92], [-2.63, 14.75, 19.97], [-4.98, 3.57, 21.59], [-9.78, 8.54, 21.65], [-2.38, 11.19, 21.7], [2.86, 10.9, 21.66], [-1.57, 1.53, 21.97], [-8.47, 6.32, 21.81], [-4.48, 8.8, 21.84], [-2.41, 4.0, 22.08], [-5.92, 5.89, 21.95], [-12.26, 8.72, 21.98], [-2.29, 14.55, 23.69], [0.76, 12.43, 23.62], [1.56, 9.86, 23.69], [-2.69, 7.09, 23.94], [-1.72, 12.16, 24.02], [-5.19, 7.46, 23.84], [-7.7, 7.57, 23.98], [-4.86, 14.63, 24.13], [-0.78, 2.31, 24.45], [-0.99, 9.76, 24.12], [-1.4, 15.67, 25.88], [-4.52, 8.63, 26.08], [3.18, 11.2, 24.97], [-5.63, 5.97, 25.84], [1.69, 13.2, 25.82], [-5.31, 18.15, 26.02], [-3.18, 3.23, 27.21], [-0.86, 13.17, 26.37], [-3.69, 16.45, 25.59], [5.08, 10.93, 26.51], [-4.79, 8.26, 44.98], [-3.7, 5.19, 44.98], [-1.93, 7.53, 44.61], [-1.35, 5.87, 42.55], [-2.52, 9.19, 42.55], [-3.09, 3.46, 42.74], [-4.82, 8.35, 40.25], [-3.67, 5.09, 40.25], [-1.94, 7.54, 40.25], [-1.36, 5.91, 37.94], [-2.51, 9.17, 37.94], [-3.09, 3.46, 37.94], [-4.82, 8.35, 35.63], [-3.67, 5.09, 35.63], [-1.94, 7.54, 35.63], [-1.36, 5.91, 33.33], [-2.51, 9.17, 33.33], [-3.09, 3.46, 33.33], [-4.88, 8.22, 30.97], [-3.6, 5.08, 31.23], [-1.9, 7.71, 31.09], [-2.74, 6.7, 28.54], [-2.81, 10.46, 28.53], [-2.9, 4.01, 28.88], [2.12, 3.37, 44.98], [-10.61, 10.08, 44.98], [-8.84, 12.42, 44.61], [-8.26, 10.76, 42.55], [-9.43, 14.07, 42.55], [-10.0, 8.34, 42.74], [2.09, 3.46, 40.25], [-10.58, 9.98, 40.25], [-8.85, 12.42, 40.25], [-8.27, 10.79, 37.94], [-9.42, 14.05, 37.94], [-10.0, 8.35, 37.94], [2.09, 3.46, 35.63], [-10.58, 9.98, 35.63], [-8.85, 12.42, 35.63], [-8.27, 10.79, 33.33], [-9.42, 14.05, 33.33], [-10.0, 8.35, 33.33], [2.01, 3.26, 30.97], [-10.62, 10.06, 31.32], [-8.71, 12.64, 31.05], [-9.31, 11.17, 28.58], [-9.53, 14.57, 28.96], [-9.98, 8.6, 29.37], [-0.18, 9.89, 44.98], [0.91, 6.82, 44.98], [2.68, 9.16, 44.61], [3.25, 7.5, 42.55], [2.09, 10.81, 42.55], [1.52, 5.08, 42.74], [-0.21, 9.98, 40.25], [0.94, 6.72, 40.25], [2.67, 9.17, 40.25], [3.24, 7.54, 37.94], [2.09, 10.79, 37.94], [1.52, 5.09, 37.94], [-0.21, 9.98, 35.63], [0.94, 6.72, 35.63], [2.67, 9.17, 35.63], [3.24, 7.54, 33.33], [2.09, 10.79, 33.33], [1.52, 5.09, 33.33], [-0.15, 9.96, 31.02], [0.85, 6.77, 30.88], [2.54, 8.98, 31.0], [3.19, 8.49, 28.25], [0.57, 10.44, 27.35], [-11.54, 12.9, 28.2], [-7.09, 14.77, 44.98], [-6.0, 11.7, 44.98], [-4.23, 14.05, 44.61], [-3.66, 12.39, 42.55], [-4.82, 15.7, 42.55], [-5.39, 9.97, 42.74], [-7.12, 14.87, 40.25], [-5.97, 11.61, 40.25], [-4.24, 14.05, 40.25], [-3.67, 12.42, 37.94], [-4.82, 15.68, 37.94], [-5.39, 9.98, 37.94], [-7.12, 14.87, 35.63], [-5.97, 11.61, 35.63], [-4.24, 14.05, 35.63], [-3.67, 12.42, 33.33], [-4.82, 15.68, 33.33], [-5.39, 9.98, 33.33], [-7.01, 14.84, 31.12], [-6.07, 11.71, 30.76], [-4.33, 14.02, 30.99], [-3.57, 13.91, 28.32], [-5.2, 17.05, 29.01], [-5.13, 7.21, 27.25], [-2.49, 1.74, 44.98], [5.51, 8.45, 44.98], [0.38, 1.02, 44.61], [-12.87, 9.13, 42.55], [-0.22, 2.67, 42.55], [-7.7, 16.49, 42.74], [-2.51, 1.84, 40.25], [5.55, 8.35, 40.25], [0.36, 1.02, 40.25], [-12.88, 9.17, 37.94], [-0.21, 2.65, 37.94], [-7.7, 16.49, 37.94], [-2.51, 1.84, 35.63], [5.55, 8.35, 35.63], [0.36, 1.02, 35.63], [-12.88, 9.17, 33.33], [-0.21, 2.65, 33.33], [-7.7, 16.49, 33.33], [-2.49, 1.88, 30.62], [5.47, 8.5, 30.98], [0.24, 0.94, 31.16], [-12.83, 10.57, 28.46], [-0.21, 4.11, 28.03], [-8.5, 16.87, 27.42], [-9.4, 6.63, 44.98], [-1.4, 13.33, 44.98], [-6.53, 5.91, 44.61], [-5.96, 4.25, 42.55], [-7.13, 7.56, 42.55], [-0.79, 11.6, 42.74], [-9.42, 6.72, 40.25], [-1.36, 13.24, 40.25], [-6.55, 5.91, 40.25], [-5.97, 4.28, 37.94], [-7.12, 7.54, 37.94], [-0.79, 11.61, 37.94], [-9.42, 6.72, 35.63], [-1.36, 13.24, 35.63], [-6.55, 5.91, 35.63], [-5.97, 4.28, 33.33], [-7.12, 7.54, 33.33], [-0.79, 11.61, 33.33], [-9.3, 6.74, 31.09], [-1.38, 13.31, 30.97], [-6.45, 5.94, 31.23], [-5.94, 4.85, 28.83], [-7.64, 8.14, 28.12], [-1.19, 12.5, 28.15]], "largest_force_eV_per_A": 0.064}, "notes_on_the_results": {"warnings": ["The joined cell has rearranged, moving an atom of Mg in Mg₃P₂ by 1.3 Å and an atom of O in Rb₂O by 3.1 Å, and another search could end elsewhere.", "The crystals have begun to react or mix, and the values include that. These atoms have lost at least half of their shortest bonds to their own crystal, and are bonded to the other: 1 Rb of Rb₂O (from O to P), 1 Rb of Rb₂O (from O to Mg) and 2 O of Rb₂O (from Rb to Mg)."]}, "run_times": ["structure search with the learned potential PET-MAD and D3 (344 atoms): 871 s on 16 vCPUs (Intel Xeon).", "r²SCAN+rVV10 potentials and edges of a bulk crystal in our DFT code, 2 runs (3 to 40 atoms): 9 to 16 s each on 16 vCPUs (Intel Xeon).", "HSE06 band edges of a bulk crystal in our DFT code, 2 runs (3 to 40 atoms): 5 to 53 s each on 16 vCPUs (AMD EPYC, Intel Xeon).", "r²SCAN+rVV10 relaxation of a slab in our DFT code, 5 runs (144 to 344 atoms): 159 to 1,690 s each on 16 vCPUs (AMD EPYC, Intel Xeon).", "r²SCAN+rVV10 single point of a slab in our DFT code, 5 runs (144 to 344 atoms): 69 to 546 s each on 16 vCPUs (AMD EPYC, Intel Xeon)."]}